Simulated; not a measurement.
{"formula": "La5Al3", "space_group": "I4/mcm", "property": "plasma frequency and Fermi velocity", "method": {"name": "r²SCAN", "program": "The DFT code and BoltzTraP2 26.3.1", "known_error": "In our tests on 28 metals, its plasma frequencies missed the measured ones by 13% in the median and were mostly too high, most of all in the magnets Fe and FeSn, at 1.7 and 2.6 times the measured."}, "notes": ["BoltzTraP2 interpolated the bands from 2418 irreducible k-points. The sums over the Fermi surface are at 300 K, without spin–orbit coupling. The plasma frequency is Drude's, unscreened. All electrons are taken to have one mean free path λ, which isn't calculated. Correlations that make electrons heavier are left out.", "These are the figures of the magnetic order that is given, and can change much with that order."], "caution": "The crystal's structure or ground state is in some doubt; see the notes after the results.", "values": {"plasma_frequency_eV": 2.38, "rms_fermi_velocity_1e5_m_per_s": 2.6, "resistivity_times_mean_free_path_1e-16_ohm_m2": 25.1, "lowest_plasma_frequency_eV": 1.97, "highest_plasma_frequency_eV": 3.04, "resistivity_times_mean_free_path_along_best_axis_1e-16_ohm_m2": 17.6, "resistivity_times_mean_free_path_along_worst_axis_1e-16_ohm_m2": 31.7, "spin_polarisation_of_current_percent": 9}, "structure": {"cell": {"a": 12.77, "c": 5.974}, "sites": [["La", "4b", 0, 0.5, 0.25], ["La", "16k", 0.0869, 0.2202, 0], ["Al", "4a", 0, 0, 0.25], ["Al", "8h", 0.16, 0.66, 0]], "relaxed_in": "r²SCAN", "starting_structure": "a guess, made by putting other elements into another crystal's structure, and relaxing or resizing it with learned potentials"}, "ground_state": {"method": "r²SCAN", "program": "dft", "energy_above_hull_meV_per_atom": 43, "magnetic_order": "ferromagnetic", "kind_of_order_is_decided_in_this_method": false}, "notes_on_the_results": {"notes": ["The plasma frequency is 1.97 eV in the ab plane and 3.04 along c, with a root mean square of 2.38.", "The resistivity times λ is 31.7 × 10⁻¹⁶ Ω m² in the ab plane and 17.6 along c, with a harmonic mean of 25.1.", "The mean plasma frequency is 1.75 eV for the majority spin and 1.61 eV for the minority spin, which add in squares. In these sums the two spins have 0.46 and 0.52 states per eV and atom, with root-mean-square velocities of 2.78 and 2.42 × 10⁵ m/s. With one relaxation time, the current's spin polarisation is 9%, in favour of the majority spin.", "The remaining notes are on the crystal's structure and ground state.", "The magnetic order is undecided, since a rougher run with opposed spins, which are slight within the atomic spheres, ended near or below parallel spins and wasn't followed up. DFT often gives a metal weak moments that the real one lacks, so this one's may not be real."]}, "run_times": {"this_property": ["r²SCAN single point with band energies, 15 runs (16 atoms, 180 k-points, spin-polarised): from 60 s (bands at 26 k-points) to 2.4 min (bands at 604 k-points) on 16 vCPUs (AMD EPYC), summing to 28 min.", "BoltzTraP2, band interpolation and Boltzmann transport, 6 runs (16 atoms): from 6 s (24 bands, 26 irreducible k-points) to 65 s (27 bands, 2,418 irreducible k-points) on 4 vCPUs (AMD EPYC), summing to 1.8 min.", "Together these used 7.5 vCPU-hours."]}}